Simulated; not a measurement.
{"reaction": "BCl3 + AlH(CH3)2 → BHCl2 + Al(CH3)2Cl", "what": "Exchange of ligands in the gas: Cl on B changes places with H on the Al of AlH(CH3)2.", "about": "One reaction of two uncharged molecules in the gas. The first is a precursor for atomic layer or chemical vapour deposition, a fragment of one or the product of its earlier exchanges, and the other a co-reactant, etchant, by-product or radical that it may meet. Such reactions run where doses overlap, and are only analogues of those on a surface. The reaction was listed by rule, so the same pair may react faster in another way, and its molecules may never have been made. Each is taken as a monomer, though some, such as BH3 and many of Al's, dimerise. Formulas show which atoms are joined, and no multiple bonds.", "method": {"program": "PySCF 2.15.1, in Gaussian basis sets with density fitting. Elements beyond Kr have scalar-relativistic core potentials, and lighter ones no relativity.", "search": "The learned potential OrbMol-v2 searched each molecule's shapes, conformers and spins. It sought the path from random guesses with the bonds half made, and by drawing the free molecules together, and followed each saddle down on both sides. Isomers of one complex are taken to interconvert freely.", "structures": "The lowest few forms of each molecule and the lowest path's saddles were relaxed in ωB97X-D3(BJ), in def2-TZVP with def2-SVP on C and H. So were that path's intermediates, and the reactants' complex and the deepest one where the potential binds them by over 34 kJ/mol, in one whole spin. That functional also gave the harmonic vibrations (by finite differences), the dipoles, the Mayer bond orders and the Hirshfeld charges, whose free atoms are spherical, spin-restricted Hartree–Fock ones.", "energies": "Single points on those structures in def2-TZVPD, with no counterpoise correction. ωB97M-V is the main method, and each molecule has the spin that is lowest in it. Open shells are unrestricted, and so is a singlet saddle, pair's complex or molecule with a partly filled d shell, where ωB97X-D3(BJ) finds that lower. Those states were tested for stability only in that functional, from which the others start. The d⁰ molecules of Cr, Ru and Os were tested too, unless a doubt says otherwise, but are taken as open shells only where all four functionals prefer that by 8 kJ/mol or more, since exact exchange favours it. Other singlet molecules are restricted and untested. r²SCAN has no exact exchange, and usually puts barriers too low. Spin–orbit coupling is left out, but for the levels of free O, OH and halogen atoms, which are from separate first-order PBE0 runs in our DFT code.", "CCSD(T)": "On restricted Hartree–Fock orbitals with a frozen core, in def2-TZVPP, plus MP2's change on going to def2-QZVPP. It isn't extrapolated to a complete basis. Transition metals' outer s and p shells, and the d shells of Ga to Br and In to I, are correlated in these valence bases with no counterpoise correction, which overbinds their saddles and complexes (by up to 26 kJ/mol, or 39%, in a few tests in MP2).", "thermal_terms": "Ideal gases at 1 bar, of rigid rotors with unscaled harmonic vibrations, each in one conformer. The entropy of modes under about 100 cm⁻¹ is damped by Grimme's formula. All the methods share these terms.", "rates": "Transition-state theory from the free reactants over each saddle, with Eckart's tunnelling. That is in series with their meeting, as hard spheres 5 Å across, and with the products' parting, by detailed balance with such a meeting (or for a single product, with its falling apart at kT/h). They're forward rates, in the limit of high pressure, with any complex in a steady state. An error of 10 kJ/mol changes one eightfold at 300 °C. The shared entropies' error can be tenfold too, and isn't in the spread."}, "known_errors": ["Against measurements on small molecules, ωB97M-V missed three of our five marks. Its reaction enthalpies are off by 7 kJ/mol on average (8%) in 27 cases with no transition metal, which passed, and by 20 (24%) in 14 with one, which missed. Its 16 rates of abstraction are off threefold on average, which passed. Its 12 other rates are off twentyfold, and their changes between like cases by 106%, which missed. The worst are its only two of transition metals: Ti(NMe2)4 with NH3 is ten million times too slow, for no known reason, and Fe(CO)4 with H2, which changes spin, 20,000 times too fast. Its 20 activation energies are off by 7 kJ/mol (42%), which missed. In that order CCSD(T), which lacks that Ti case, is off by 6%, 16%, elevenfold, eightfold and 21%. Four more cases have no calculated rate. Nearly all the rates are of silanes and germanes, and none is of Mo, W, Ru, Rh or Ir, nor of an exchange between centres, a silylation, an addition to an oxo or a transfer of O.", "In 47 random cases with a rate, most of them small, a separate search from other random starts gave one over ten times higher in 1 (2%), by 300,000 times, and over ten times lower in 2.", "DFT refines only the potential's lowest saddle for a stage, unless that fails. "], "molecules": {"BCl3": {"spin": "singlet", "reacting_bonds": ["B–Cl 1.74 Å, order 1.33"], "charges_e": ["B +0.16"], "dipole_D": 0.0, "symmetry_number": 6}, "AlH(CH3)2": {"spin": "singlet", "reacting_bonds": ["Al–H 1.59 Å, order 0.94"], "charges_e": ["Al +0.55"], "dipole_D": 0.75, "symmetry_number": 2}, "BHCl2": {"spin": "singlet", "reacting_bonds": ["B–H 1.19 Å, order 0.98"], "charges_e": ["B +0.16"], "dipole_D": 0.52, "symmetry_number": 2}, "Al(CH3)2Cl": {"spin": "singlet", "reacting_bonds": ["Al–Cl 2.11 Å, order 1.14"], "charges_e": ["Al +0.58"], "dipole_D": 2.18, "symmetry_number": 2}}, "reaction_enthalpy_at_298_K_kJ_mol": {"ωB97M-V": -98.9, "PW6B95-D3(BJ)": -99.3, "PBE0-D3(BJ)": -96.7, "r²SCAN-D4": -99.0, "CCSD(T)": -101.9, "range": "5.2 kJ/mol, 5% of their mean size", "signs": "agree"}, "of_which_zero_point_kJ_mol": 7.1, "reaction_entropy_at_298_K_J_mol_K": 10.4, "ωB97M-V_reaction_free_energy_at_1_bar_kJ_mol": {"100 °C": -102.7, "200 °C": -103.5, "300 °C": -104.3, "400 °C": -105.0}, "paths": [{"whole_spin": "singlet", "tries": 64, "path": "The lowest found. A lower one may exist.", "stages": [{"no_barrier": "On the potential the free reactants can fall together into an intermediate with both the old and the new bonds with no barrier. ωB97X-D3(BJ) single points at 20 places on that approach, from +1 to -141 kJ/mol over those molecules in their lowest spins, show none over 4 kJ/mol, though one between two of them wouldn't show, and that functional and basis tend to bind more than ωB97M-V does."}, {"saddle_between": "an intermediate with both the old and the new bonds and the products' complex, by descents in DFT", "imaginary_mode_cm-1": "71i", "enthalpy_over_the_free_reactants_at_298_K_kJ_mol": {"ωB97M-V": -111.1, "PW6B95-D3(BJ)": -114.0, "PBE0-D3(BJ)": -114.5, "r²SCAN-D4": -115.9, "CCSD(T)": -109.0, "range": "6.9 kJ/mol, 6% of their mean size", "signs": "agree"}, "of_which_zero_point_kJ_mol": 11.3, "entropy_at_298_K_J_mol_K": -162.0, "parting": ["B–Cl 2.64 Å, order 0.22", "Al–H 2.02 Å, order 0.17"], "forming": ["B–H 1.21 Å, order 0.79", "Al–Cl 2.15 Å, order 0.95"], "charge_on_the_first_reactants_atoms_e": -0.13, "structure_Å": "Cl 0.00 0.00 0.00; B 1.67 0.17 0.46; Cl 2.18 0.17 2.12; Cl 2.07 2.70 -0.15; Al 3.32 1.44 -1.35; C 5.12 1.19 -0.68; H 5.13 1.09 0.42; H 5.75 2.07 -0.92; H 5.62 0.31 -1.11; C 2.61 1.00 -3.10; H 2.75 1.84 -3.80; H 1.53 0.80 -3.05; H 3.10 0.11 -3.54; H 2.50 -0.13 -0.37"}], "lowest_complexes_found": [{"what": "the products' complex", "enthalpy_over_the_free_reactants_at_298_K_kJ_mol": {"ωB97M-V": -147.6, "PW6B95-D3(BJ)": -150.3, "PBE0-D3(BJ)": -153.1, "r²SCAN-D4": -149.5, "range": "5.5 kJ/mol, 4% of their mean size", "signs": "agree"}, "entropy_at_298_K_J_mol_K": -168.6, "parting": ["B–Cl 1.96 Å, order 0.79", "Al–H 3.84 Å, order 0.00"], "forming": ["B–H 1.19 Å, order 0.97", "Al–Cl 2.31 Å, order 0.59"], "other_bonds_between_the_two": ["Cl–Al 2.31 Å, order 0.59"], "charge_on_the_first_reactants_atoms_e": -0.05}, {"what": "an intermediate with both the old and the new bonds", "enthalpy_over_the_free_reactants_at_298_K_kJ_mol": {"ωB97M-V": -113.2, "PW6B95-D3(BJ)": -117.7, "PBE0-D3(BJ)": -122.8, "r²SCAN-D4": -119.2, "range": "9.6 kJ/mol, 8% of their mean size", "signs": "agree"}, "entropy_at_298_K_J_mol_K": -164.6, "parting": ["B–Cl 2.01 Å, order 0.70", "Al–H 1.81 Å, order 0.34"], "forming": ["B–H 1.26 Å, order 0.62", "Al–Cl 2.25 Å, order 0.68"], "other_bonds_between_the_two": ["B–Al 2.50 Å, order 0.14"], "charge_on_the_first_reactants_atoms_e": -0.17}]}], "rates": {"°C": [100, 200, 300, 400], "log10_rate_constant_cm3_per_molecule_and_s": {"ωB97M-V": [-9.5, -9.4, -9.4, -9.3], "PW6B95-D3(BJ)": [-9.5, -9.4, -9.4, -9.3], "PBE0-D3(BJ)": [-9.5, -9.4, -9.4, -9.3], "r²SCAN-D4": [-9.5, -9.4, -9.4, -9.3], "CCSD(T)": [-9.5, -9.4, -9.4, -9.3], "range": [0.0, 0.0, 0.0, 0.0]}, "ωB97M-V_log10_chance_per_collision": [0.0, 0.0, 0.0, 0.0], "ωB97M-V_limited_at_300_°C_by": "the reactants' meeting, so this is only a ceiling, and the need to line up can make the real rate far lower", "ωB97M-V_tunnelling_factor_at_the_highest_saddle": [1.0, 1.0, 1.0, 1.0]}, "doubts": ["Some of these results are doubtful; see the notes after them."], "notes_on_the_results": {"doubts": ["Its highest saddle lies below the free reactants in electronic energy, where transition-state theory overstates the rate."]}, "run_times": ["search over shapes, conformers and spins, with the learned potential OrbMol-v2, 4 runs (4 to 10 atoms): 9 to 28 s each on 4 vCPUs (AMD EPYC).", "ωB97X-D3(BJ) relaxations and vibrations, and single points in four functionals, in PySCF, 4 runs (4 to 10 atoms): 44 to 141 s each on 4 vCPUs (AMD EPYC).", "search for a reaction's path, with the learned potential OrbMol-v2 (14 atoms): 395 s on 16 vCPUs (AMD EPYC).", "ωB97X-D3(BJ) single points along a path, in PySCF (14 atoms): 206 s on 8 vCPUs (AMD EPYC).", "ωB97X-D3(BJ) saddle search and vibrations, and single points in four functionals, in PySCF (14 atoms): 1,216 s on 8 vCPUs (AMD EPYC).", "ωB97X-D3(BJ) relaxation of a complex, its vibrations, and single points in four functionals, in PySCF, 2 runs (14 atoms): 732 to 768 s each on 8 vCPUs (AMD EPYC).", "CCSD(T) in a triple-zeta basis, and MP2 in that and a quadruple-zeta one, in PySCF (14 atoms): 1,708 s on 16 vCPUs (AMD EPYC).", "CCSD(T) in a triple-zeta basis, and MP2 in that and a quadruple-zeta one, in PySCF, 3 runs (4 to 10 atoms): 35 to 158 s each on 4 vCPUs (AMD EPYC).", "CCSD(T) in a triple-zeta basis, and MP2 in that and a quadruple-zeta one, in PySCF (10 atoms): 167 s on 8 vCPUs (AMD EPYC)."]}